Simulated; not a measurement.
{"formula": "Nb3CoAl2C", "space_group": "Fd-3m", "property": "magnetic ground state among collinear orders", "method": {"name": "r²SCAN", "program": "dft", "known_error": "On metals of V to Ni other than oxides and halides in our tests, it told rightly whether a magnet has a net moment or is an antiferromagnet in 82 of 96, made strong magnets' net moments 14% too large on average, and gave moments to 13 of 22 that have no magnetic order. Its competing phases and elements may have used any of our builds. Put on one zero, their energies agreed within 0.13 meV per atom in nine of ten, but about one magnetic run in fifty ended in another state."}, "notes": ["The moments are spins alone, and a site's is that within a sphere whose radius is about 0.4 of its atom's shortest bond.", "Moments that are too large can reverse the polarisation's sign, as they do in iron.", "In our tests r²SCAN made most magnetic metals' net moments too large, a few by over half. A weak moment can be several times too large, and even a large one may not be real."], "caution": "Some of these results are doubtful; see the notes after them.", "structure": {"origin_choice": 2, "cell": {"a": 11.595}, "sites": [["Nb", "48f", 0.4354, 0.125, 0.125], ["Co", "16c", 0, 0, 0], ["Al", "32e", 0.2065, 0.2065, 0.2065], ["C", "16d", 0.5, 0.5, 0.5]], "relaxed_in": "r²SCAN", "starting_structure": "a guess, made by putting other elements into another crystal's structure, and relaxing or resizing it with learned potentials"}, "values": {"magnetic_order": "ferromagnetic", "kind_of_order_is_decided_in_this_method": false, "net_moment_μB_per_formula_unit": 0.19, "magnetisation_T": 0.022, "site_moments_μB": {"Co": 0.2}, "spin_polarisation_at_fermi_level_percent": -12, "list_of_orders": [{"order": "parallel spins (0.3 μB on Co)", "energy_meV_per_magnetic_atom": 0}, {"order": "spins opposed in 1/3 of the Co–Co pairs at 4.10 Å", "energy_meV_per_magnetic_atom": 0.4}, {"order": "no moments", "energy_meV_per_magnetic_atom": 2.2}]}, "ground_state": {"method": "r²SCAN", "program": "dft", "energy_above_hull_meV_per_atom": 0}, "notes_on_the_results": {"notes": ["By their coarse meshes of k-points, the list's energies can be several meV off.", "The polarisation is averaged over about 0.1 eV, and is negative since it favours the minority spin.", "The magnetic order is undecided, since the lowest states are too close to rank with confidence. The values are for one of them. DFT often gives a metal weak moments that the real one lacks, so this one's may not be real.", "No state is clearly lower than this one, of those found from six collinear starts. The list's distances and energies, per Co, are from rougher runs with fewer k-points, on the structure relaxed from parallel spins. With the full k-points, and relaxed only where that promised a gain, the best other state lies 0.1 meV per Co lower. That is so slight that parallel spins are shown by convention."]}}